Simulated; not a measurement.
{"subject": "Diffusion of C along the coincidence interface of Rh(111) with Al-terminated α-Al2O3(0001)", "series": ["Solutes and the host's own atoms diffusing along the coincidence interface of Rh(111) with Al-terminated α-Al2O3(0001), in which the moving element changes", "Diffusion of C along interfaces of Rh (fcc), in which the liner or cap changes"], "method": "Plane-wave PAW r²SCAN, at a cutoff of 540 eV, with no spin–orbit coupling, zero-point energy, tunnelling or entropy. The periodic cell has 164 sites and one defect, 9.3 Å from its images. Its size is fixed, as are the atoms at its second interface, 15.2 Å away through the Rh and 9.7 Å on the other side. The perfect crystal's cell has 108 sites, and meshes that are about as dense. A learned potential proposed the defect's forms and the hops between them, some of several atoms at once, from 4.5 Å into the Rh, where heights are negative, to 1.0 Å beyond the interface. The guest wasn't tried on the sites of the Al2O3 or inside that, where it may lie lower. An optimiser of ours then relaxed on r²SCAN's forces the forms that might be lowest, and the forms and saddles of the lowest routes, aiming at 0.03 eV/Å, on 6 k-points and with a Gaussian smearing of 0.25 eV. Those runs had no spin. Hops in which atoms pass from site to site in a ring round the cell were left out. Each relaxed hop was traced from end to end, in steps that move no atom by more than about 1 Å, so a short one may have no points but its ends and its top. No frequencies were calculated. Each energy is a single point on 33 k-points, with a search for lower electronic states, extrapolated from a smearing of 0.15 eV. There the program solves a few k-points and interpolates to the rest, and the search's trials take a coarser mesh. The other methods are such single points on r²SCAN's deciding structures, on 33 k-points, scaled to their own volume of Rh: PBEsol (510 eV, lengths × 0.9943) and RPBE (510 eV, lengths × 1.0142). Lengths, charges and moments are r²SCAN's. A route is a chain of hops that carries C on without end, at least partly along the named direction, and its migration barrier is its highest point over that defect's lowest form. Each activation energy counts from the lowest state in its own cell, so where the interface binds the mover it can have a higher one than the crystal and still carry more. An activation energy adds the cost of forming that defect from the lowest state of C in the same cell, with the host's atoms taken from or given to the perfect crystal. C was made to travel only as an interstitial.", "known_errors": "In random cases without a gap, a second search, twice as hard and on another potential, changed the easiest direction's value by 0.03 eV on average (2% of the mean value), and by over 0.1 eV in 4 of 32, and the other direction's by 0.02 eV on average (1% of the mean value), and by over 0.1 eV in 3 of 32. In tests, mostly of metals' grain boundaries, a new search in a cell of about twice the area changed the easiest direction's value by 0.15 eV on average (8% of the mean value), and by over 0.1 eV in 7 of 12, and the other direction's by 0.13 eV on average (6% of the mean value), and by over 0.1 eV in 3 of 11. One ordered boundary or interface at 0 K isn't a real one, which is more disordered and has many routes.", "lab_check": "This sort missed its lab check, of activation energies along wires' interfaces. Differences between liners or caps were off by 0.39 eV, or 128% of their measured size. Real liners and caps are often amorphous, and ours are crystals.", "clean_interface": {"method": "r²SCAN", "surface_cells_of_wire_and_partner": [3, 1], "angle_between_their_shortest_lattice_vectors_deg": 30.0, "wire_strain_percent": 0, "partner_principal_strains_percent": [-2.2, -2.2], "wire_thickness_A": 15.2, "partner_thickness_A": 9.7, "wire_atoms_in_a_full_layer": 12, "wire_atoms_added_at_the_interface": 0, "wires_outer_layers": [{"atoms": 12, "spacing_from_the_partners_first_layer_A": 1.94}], "pairs_across_the_interface": {"Rh-Al": {"shortest_A": 2.54, "within_3.16_A": {"pairs_per_nm2": 16.0, "mean_A": 2.54}}, "Rh-O": {"shortest_A": 2.33, "within_2.5_A": {"pairs_per_nm2": 16.0, "mean_A": 2.33}}}, "work_of_separation_J_m2": 1.43, "work_of_parting_one_layer_within_the_wire_J_m2": 4.7, "found_by": "learned potentials' searches over translations and the number of the wire's atoms, with the lowest forms relaxed in r²SCAN. The orientation and termination were chosen, and the interface was kept sharp.", "works_between_the_materials": "They're of this form in a slab with the oxide's far face bare, since a second interface raises them."}, "in_the_perfect_crystal": [{"defect": "C on a site", "searched": {"PET-MAD": {"starts": 5, "forms": 1}, "r²SCAN": {"forms": 1}}, "forms": [{"form": "A", "C": {"neighbours_A": {"Rh": [1.96, 1.96, 1.96, 1.96, 2.0]}, "next_atom_beyond_those_A": 3.29, "Voronoi_volume_A3": 10.8, "from_the_nearest_Rh_site_A": 1.86, "Bader_charge_e": -0.52}, "over_the_lowest_form_eV": {"r²SCAN": 0.0}}], "lowest_form_over_the_lowest_state_of_C_here_eV": {"r²SCAN": 1.31, "PBEsol": 1.56, "RPBE": 1.27}}, {"defect": "C as an interstitial", "searched": {"PET-MAD": {"starts": 23, "forms": 2, "paths": 8}, "r²SCAN": {"forms": 2, "paths": 1}}, "forms": [{"form": "A", "C": {"neighbours_A": {"Rh": [2.0, 2.0, 2.0, 2.0, 2.0, 2.0]}, "next_atom_beyond_those_A": 3.34, "Voronoi_volume_A3": 8.0, "Bader_charge_e": -0.59}, "over_the_lowest_form_eV": {"r²SCAN": 0.0}}, {"form": "B", "C": {"neighbours_A": {"Rh": [1.86, 1.86, 1.86, 1.86]}, "next_atom_beyond_those_A": 3.18, "Voronoi_volume_A3": 9.7, "Bader_charge_e": -0.39}, "over_the_lowest_form_eV": {"r²SCAN": 1.24}}], "lowest_form_over_the_lowest_state_of_C_here_eV": {"r²SCAN": 0.0, "PBEsol": 0.0, "RPBE": 0.0}, "main_hops": [{"hop": 1, "between_forms": ["A", "B"], "atoms_that_move_A": [["C", 1.64]], "C_at_the_top": {"neighbours_A": {"Rh": [1.82, 1.82, 1.82]}, "next_atom_beyond_those_A": 2.25, "Voronoi_volume_A3": 9.2, "Bader_charge_e": -0.42}, "top_over_its_two_ends_eV": {"r²SCAN": [1.61, 0.37]}, "top_over_the_lowest_form_eV": {"r²SCAN": 1.61}}], "lowest_route_in_any_direction": {"hops_in_a_repeat": 2, "repeat_A": 2.69, "highest_hop": 1, "migration_barrier_eV": {"r²SCAN": 1.61, "PBEsol": 1.82, "RPBE": 1.54}}}], "at_the_interface": [{"defect": "C on a site", "searched": {"PET-MAD": {"starts": 20, "forms": 5}, "r²SCAN": {"forms": 1}}, "forms": [{"form": "A", "C": {"height_A": -1.98, "neighbours_A": {"Rh": [1.95, 1.95, 1.98, 1.98, 2.02]}, "next_atom_beyond_those_A": 3.21, "Voronoi_volume_A3": 10.7, "from_the_nearest_Rh_site_A": 1.72, "Bader_charge_e": -0.52, "moment_muB": -0.0}, "over_the_lowest_form_eV": {"r²SCAN": 0.0}}], "lowest_form_over_the_lowest_state_of_C_here_eV": {"r²SCAN": 0.39, "PBEsol": 0.44, "RPBE": 0.34}}, {"defect": "C as an interstitial", "searched": {"PET-MAD": {"starts": 67, "forms": 11, "paths": 110}, "r²SCAN": {"forms": 5, "paths": 4, "further_tops_looked_at": 3}}, "forms": [{"form": "A", "C": {"height_A": -2.08, "neighbours_A": {"Rh": [1.96, 1.99, 1.99, 2.01, 2.02, 2.02]}, "next_atom_beyond_those_A": 3.28, "Voronoi_volume_A3": 8.0, "Bader_charge_e": -0.57, "moment_muB": -0.0}, "over_the_lowest_form_eV": {"r²SCAN": 0.0}}, {"form": "B", "C": {"height_A": -2.44, "neighbours_A": {"Rh": [1.8, 1.88, 1.88, 1.89]}, "next_atom_beyond_those_A": 3.0, "Voronoi_volume_A3": 9.6, "moment_muB": -0.0}, "over_the_lowest_form_eV": {"r²SCAN": 0.64}}], "lowest_form_over_the_lowest_state_of_C_here_eV": {"r²SCAN": 0.0, "PBEsol": 0.0, "RPBE": 0.0}, "main_hops": [{"hop": 1, "between_forms": ["B", "A"], "atoms_that_move_A": [["C", 1.56]], "C_at_the_top": {"height_A": -2.25, "neighbours_A": {"Rh": [1.78, 1.84, 1.84]}, "next_atom_beyond_those_A": 2.31, "Voronoi_volume_A3": 9.1, "Bader_charge_e": -0.41, "moment_muB": -0.0}, "top_over_its_two_ends_eV": {"r²SCAN": [0.39, 1.04]}, "top_over_the_lowest_form_eV": {"r²SCAN": 1.04}}, {"hop": 2, "between_forms": ["B", "A"], "atoms_that_move_A": [["C", 1.57]], "C_at_the_top": {"height_A": -2.27, "neighbours_A": {"Rh": [1.79, 1.84, 1.84]}, "next_atom_beyond_those_A": 2.3, "Voronoi_volume_A3": 9.1, "Bader_charge_e": -0.41, "moment_muB": -0.0}, "top_over_its_two_ends_eV": {"r²SCAN": [0.43, 1.07]}, "top_over_the_lowest_form_eV": {"r²SCAN": 1.07}}, {"hop": 3, "between_forms": ["A", "B"], "atoms_that_move_A": [["C", 1.65]], "C_at_the_top": {"height_A": -2.3, "neighbours_A": {"Rh": [1.79, 1.83, 1.84]}, "next_atom_beyond_those_A": 2.41, "Voronoi_volume_A3": 9.1, "moment_muB": -0.0}, "top_over_its_two_ends_eV": {"r²SCAN": [1.24, 0.6]}, "top_over_the_lowest_form_eV": {"r²SCAN": 1.24}}], "lowest_route_along_[-101]": {"hops_in_a_repeat": 4, "repeat_A": {"[-101]": 4.03, "[1-21]": 2.33}, "highest_hop": 3, "migration_barrier_eV": {"r²SCAN": 1.24, "PBEsol": 1.45, "RPBE": 1.22}}, "lowest_route_along_[1-21]": {"hops_in_a_repeat": 4, "repeat_A": {"[-101]": 4.03, "[1-21]": 2.33}, "highest_hop": 3, "migration_barrier_eV": {"r²SCAN": 1.24, "PBEsol": 1.45, "RPBE": 1.22}}}], "result": {"in the perfect crystal": {"carried_in_r²SCAN_by": "C as an interstitial", "activation_energy_eV": {"r²SCAN": 1.61, "PBEsol": 1.82, "RPBE": 1.54}}, "along [-101]": {"carried_in_r²SCAN_by": "C as an interstitial", "activation_energy_eV": {"r²SCAN": 1.24, "PBEsol": 1.45, "RPBE": 1.22}}, "along [1-21]": {"carried_in_r²SCAN_by": "C as an interstitial", "activation_energy_eV": {"r²SCAN": 1.24, "PBEsol": 1.45, "RPBE": 1.22}}, "easiest_top_over_the_lowest_state_in_the_perfect_crystal_eV": {"r²SCAN": 1.38, "PBEsol": 1.63, "RPBE": 1.35}, "easiest_direction_less_the_perfect_crystal_eV": {"r²SCAN": -0.37, "PBEsol": -0.37, "RPBE": -0.32}, "with_the_segregation_energy_counted": {"about": "That difference plus the segregation energy is the change in the activation energy of the flux of C, while it's dilute and in equilibrium with the perfect crystal. A strongly bound one soon fills its sites, and then gains less.", "easiest_direction_less_the_perfect_crystal_eV": {"r²SCAN": -0.23, "PBEsol": -0.19, "RPBE": -0.19}, "agreement": "The methods agree on the sign. In r²SCAN, PBEsol and RPBE that flux has a lower activation energy along the interface. They span 0.04 eV, or 17% of the largest."}, "log10_rates": {"about": "The common logarithm of (kT/h) exp(−E/kT), per second, with that activation energy as E. The prefactor is assumed, and entropies and correlation are left out, so it may be off by a few powers of ten.", "at_100_C": {"easiest direction": {"r²SCAN": -3.9, "PBEsol": -6.7, "RPBE": -3.6, "spread": 3.1}, "perfect crystal": {"r²SCAN": -8.9, "PBEsol": -11.7, "RPBE": -7.9, "spread": 3.8}}, "at_400_C": {"easiest direction": {"r²SCAN": 3.9, "PBEsol": 2.3, "RPBE": 4.0, "spread": 1.7}, "perfect crystal": {"r²SCAN": 1.1, "PBEsol": -0.5, "RPBE": 1.6, "spread": 2.1}}}}, "structures": {"of": "C as an interstitial, at the interface, relaxed in r²SCAN", "cell_A": [[8.0621, 4.6546, 0.0], [-8.0621, 4.6546, 0.0], [0.0, 0.0, 24.9]], "interface_at_z_A": 12.45, "symbols": "Rh Rh Rh O O O Al Rh Rh Rh O O O Al Rh Rh Rh O O O Al Rh Rh Rh O O O Al Rh Rh Rh Rh Rh Rh Rh Rh Rh Rh Rh Rh Rh Rh Rh Rh Rh Rh Al O O O Al Al O O O Al Al O O O Al Al Rh Rh Rh Rh Rh Rh Rh Rh Rh Rh Rh Rh Rh Rh Rh Rh Rh Rh Al O O O Al Al O O O Al Al O O O Al Al Rh Rh Rh Rh Rh Rh Rh Rh Rh Rh Rh Rh Rh Rh Rh Rh Rh Rh Al O O O Al Al O O O Al Al O O O Al Al Rh Rh Rh Rh Rh Rh Rh Rh Rh Rh Rh Rh Rh Rh Rh Rh Rh Rh Al O O O Al Al O O O Al Al O O O Al Al C", "lowest_form_A": [[1.34, 3.87, 23.28], [0.01, 1.55, 23.28], [2.69, 1.56, 23.28], [1.31, 0.84, 20.36], [2.65, 3.04, 20.36], [0.08, 3.1, 20.36], [-1.34, 2.33, 20.96], [-2.7, 6.2, 23.28], [-4.02, 3.88, 23.28], [-1.34, 3.89, 23.28], [-2.72, 3.17, 20.36], [-1.38, 5.37, 20.36], [-3.95, 5.43, 20.36], [-5.37, 4.66, 20.96], [5.37, 6.2, 23.28], [4.04, 3.88, 23.28], [6.72, 3.89, 23.28], [5.34, 3.17, 20.36], [6.68, 5.37, 20.36], [4.11, 5.43, 20.36], [2.69, 4.66, 20.96], [1.34, 8.53, 23.28], [0.01, 6.2, 23.28], [2.69, 6.22, 23.28], [1.31, 5.5, 20.36], [2.65, 7.69, 20.36], [0.08, 7.76, 20.36], [-1.34, 6.98, 20.96], [-1.34, 0.79, 0.53], [-2.68, 3.09, 0.53], [-0.01, 3.1, 0.53], [0.0, -0.0, 2.7], [-1.34, 2.33, 2.72], [1.35, 2.33, 2.7], [-2.68, 1.55, 4.9], [0.01, 1.55, 4.9], [2.7, 1.55, 4.9], [-1.33, 0.77, 7.05], [-2.7, 3.1, 7.09], [0.02, 3.1, 7.09], [0.09, -0.05, 9.22], [-1.34, 2.39, 9.21], [1.37, 2.33, 9.27], [-2.71, 1.56, 11.54], [0.03, 1.63, 11.56], [2.62, 1.5, 11.48], [0.02, -0.01, 13.47], [1.42, 3.79, 13.84], [0.03, 1.66, 13.84], [2.56, 1.53, 13.83], [-1.35, 2.34, 14.8], [1.34, 2.33, 15.07], [-1.34, 0.88, 15.99], [-0.09, 3.06, 16.0], [-2.61, 3.05, 15.99], [-0.0, 0.0, 16.93], [-1.34, 2.33, 17.4], [0.02, 1.45, 18.19], [2.77, 1.62, 18.19], [1.24, 3.92, 18.19], [1.34, 2.33, 19.25], [0.0, 0.0, 19.5], [-5.37, 3.12, 0.53], [-6.71, 5.42, 0.53], [-4.04, 5.42, 0.54], [-4.03, 2.33, 2.7], [-5.37, 4.65, 2.72], [-2.68, 4.65, 2.7], [-6.71, 3.88, 4.9], [-4.03, 3.88, 4.9], [-1.34, 3.88, 4.9], [-5.37, 3.1, 7.1], [-6.7, 5.44, 7.09], [-4.02, 5.43, 7.1], [-4.04, 2.34, 9.31], [-5.35, 4.66, 9.29], [-2.69, 4.65, 9.27], [-6.62, 3.82, 11.49], [-4.01, 3.95, 11.49], [-1.4, 3.88, 11.48], [-4.07, 2.35, 13.5], [-2.61, 6.13, 13.83], [-4.0, 4.02, 13.84], [-1.46, 3.86, 13.84], [-5.38, 4.67, 14.81], [-2.69, 4.66, 15.07], [-5.37, 3.2, 15.99], [-4.12, 5.39, 16.0], [-6.64, 5.38, 15.99], [-4.03, 2.33, 16.93], [-5.37, 4.66, 17.41], [-4.01, 3.77, 18.19], [-1.26, 3.95, 18.19], [-2.79, 6.24, 18.19], [-2.69, 4.66, 19.25], [-4.03, 2.33, 19.5], [2.69, 3.12, 0.53], [1.36, 5.42, 0.54], [4.02, 5.42, 0.53], [4.04, 2.33, 2.7], [2.69, 4.65, 2.72], [5.38, 4.65, 2.7], [1.35, 3.88, 4.9], [4.04, 3.88, 4.9], [6.72, 3.87, 4.9], [2.71, 3.1, 7.1], [1.35, 5.42, 7.1], [4.03, 5.44, 7.09], [4.04, 2.32, 9.31], [2.69, 4.66, 9.28], [5.33, 4.62, 9.2], [1.41, 3.85, 11.47], [4.0, 3.93, 11.48], [6.66, 3.81, 11.56], [4.03, 2.33, 13.42], [5.44, 6.13, 13.84], [4.06, 3.99, 13.84], [6.6, 3.86, 13.84], [2.68, 4.65, 14.81], [5.37, 4.65, 15.07], [2.69, 3.2, 16.0], [3.94, 5.39, 15.99], [1.42, 5.38, 16.0], [4.03, 2.33, 16.93], [2.68, 4.66, 17.4], [4.05, 3.78, 18.19], [6.8, 3.95, 18.19], [5.27, 6.24, 18.19], [5.38, 4.66, 19.25], [4.03, 2.33, 19.5], [-1.34, 5.44, 0.53], [-2.68, 7.75, 0.53], [-0.01, 7.75, 0.53], [0.0, 4.65, 2.7], [-1.34, 6.98, 2.72], [1.35, 6.98, 2.7], [-2.68, 6.2, 4.9], [0.01, 6.2, 4.9], [2.69, 6.2, 4.9], [-1.33, 5.42, 7.1], [-2.67, 7.74, 7.09], [0.0, 7.74, 7.09], [0.01, 4.65, 9.31], [-1.34, 6.95, 9.28], [1.35, 6.96, 9.27], [-2.63, 6.16, 11.47], [0.01, 6.28, 11.48], [2.63, 6.16, 11.49], [-0.0, 4.66, 13.43], [1.45, 8.44, 13.84], [0.03, 6.33, 13.83], [2.55, 6.17, 13.84], [-1.35, 6.98, 14.81], [1.34, 6.98, 15.07], [-1.34, 5.53, 16.0], [-0.09, 7.72, 15.99], [-2.61, 7.71, 16.0], [-0.0, 4.66, 16.93], [-1.35, 6.98, 17.41], [0.02, 6.1, 18.19], [2.77, 6.28, 18.19], [1.24, 8.57, 18.19], [1.34, 6.98, 19.25], [0.0, 4.66, 19.5], [-1.28, 0.74, 10.37]], "top_of_the_easiest_route_A": [[1.34, 3.87, 23.28], [0.01, 1.55, 23.28], [2.69, 1.56, 23.28], [1.31, 0.84, 20.36], [2.65, 3.04, 20.36], [0.08, 3.1, 20.36], [-1.34, 2.33, 20.96], [-2.7, 6.2, 23.28], [-4.02, 3.88, 23.28], [-1.34, 3.89, 23.28], [-2.72, 3.17, 20.36], [-1.38, 5.37, 20.36], [-3.95, 5.43, 20.36], [-5.37, 4.66, 20.96], [5.37, 6.2, 23.28], [4.04, 3.88, 23.28], [6.72, 3.89, 23.28], [5.34, 3.17, 20.36], [6.68, 5.37, 20.36], [4.11, 5.43, 20.36], [2.69, 4.66, 20.96], [1.34, 8.53, 23.28], [0.01, 6.2, 23.28], [2.69, 6.22, 23.28], [1.31, 5.5, 20.36], [2.65, 7.69, 20.36], [0.08, 7.76, 20.36], [-1.34, 6.98, 20.96], [-1.33, 0.78, 0.53], [-2.67, 3.09, 0.53], [-0.0, 3.09, 0.53], [0.02, -0.01, 2.69], [-1.33, 2.32, 2.71], [1.36, 2.32, 2.69], [-2.66, 1.54, 4.89], [0.03, 1.54, 4.89], [2.71, 1.54, 4.9], [-1.31, 0.76, 7.06], [-2.66, 3.1, 7.06], [0.09, 3.1, 7.02], [0.02, -0.01, 9.3], [-1.23, 2.48, 9.14], [1.39, 2.32, 9.26], [-2.6, 1.48, 11.83], [0.03, 1.63, 11.49], [2.63, 1.49, 11.47], [-0.01, 0.0, 13.42], [1.4, 3.79, 13.83], [0.0, 1.67, 13.84], [2.55, 1.54, 13.83], [-1.36, 2.34, 14.84], [1.32, 2.33, 15.06], [-1.35, 0.88, 16.02], [-0.1, 3.06, 16.0], [-2.62, 3.08, 16.02], [-0.01, 0.01, 16.93], [-1.35, 2.33, 17.42], [0.02, 1.45, 18.2], [2.76, 1.63, 18.2], [1.24, 3.92, 18.2], [1.34, 2.33, 19.25], [0.0, 0.0, 19.5], [-5.36, 3.11, 0.53], [-6.7, 5.42, 0.53], [-4.03, 5.42, 0.53], [-4.01, 2.32, 2.69], [-5.36, 4.65, 2.71], [-2.67, 4.64, 2.69], [-6.69, 3.86, 4.91], [-4.01, 3.86, 4.89], [-1.32, 3.87, 4.88], [-5.34, 3.08, 7.11], [-6.69, 5.41, 7.11], [-4.01, 5.41, 7.1], [-4.0, 2.31, 9.31], [-5.36, 4.62, 9.29], [-2.68, 4.66, 9.27], [-6.63, 3.82, 11.48], [-4.0, 3.94, 11.51], [-1.4, 3.83, 11.49], [-4.12, 2.38, 13.58], [-2.62, 6.14, 13.83], [-4.01, 4.05, 13.84], [-1.48, 3.86, 13.85], [-5.4, 4.68, 14.81], [-2.7, 4.68, 15.08], [-5.37, 3.2, 15.97], [-4.14, 5.4, 16.0], [-6.65, 5.38, 15.99], [-4.04, 2.34, 16.94], [-5.38, 4.66, 17.41], [-4.02, 3.78, 18.2], [-1.26, 3.96, 18.2], [-2.8, 6.24, 18.2], [-2.69, 4.66, 19.25], [-4.03, 2.33, 19.5], [2.7, 3.11, 0.53], [1.36, 5.42, 0.53], [4.03, 5.42, 0.53], [4.05, 2.32, 2.69], [2.71, 4.65, 2.71], [5.39, 4.64, 2.69], [1.38, 3.87, 4.88], [4.06, 3.86, 4.88], [6.75, 3.86, 4.89], [2.74, 3.09, 7.1], [1.38, 5.42, 7.1], [4.05, 5.42, 7.06], [4.04, 2.27, 9.31], [2.69, 4.64, 9.29], [5.31, 4.49, 9.13], [1.43, 3.82, 11.48], [4.04, 3.94, 11.49], [6.66, 3.8, 11.49], [4.01, 2.34, 13.42], [5.37, 6.16, 13.98], [4.05, 4.0, 13.85], [6.58, 3.88, 13.84], [2.66, 4.64, 14.81], [5.35, 4.66, 15.1], [2.67, 3.2, 16.0], [3.91, 5.38, 16.02], [1.4, 5.38, 16.0], [4.02, 2.34, 16.93], [2.68, 4.66, 17.41], [4.04, 3.78, 18.2], [6.8, 3.95, 18.2], [5.26, 6.25, 18.2], [5.37, 4.66, 19.25], [4.03, 2.33, 19.5], [-1.33, 5.44, 0.53], [-2.67, 7.74, 0.53], [-0.0, 7.75, 0.53], [0.02, 4.65, 2.69], [-1.32, 6.97, 2.71], [1.36, 6.98, 2.69], [-2.66, 6.18, 4.88], [0.03, 6.19, 4.9], [2.71, 6.2, 4.89], [-1.3, 5.4, 7.1], [-2.64, 7.68, 7.02], [0.03, 7.74, 7.11], [0.06, 4.68, 9.31], [-1.32, 6.95, 9.27], [1.38, 6.98, 9.28], [-2.6, 6.15, 11.47], [0.02, 6.28, 11.47], [2.64, 6.15, 11.51], [-0.02, 4.66, 13.42], [1.42, 8.45, 13.82], [0.01, 6.33, 13.82], [2.51, 6.16, 13.84], [-1.36, 7.0, 14.8], [1.31, 6.98, 15.07], [-1.35, 5.54, 16.0], [-0.1, 7.72, 15.99], [-2.62, 7.71, 16.0], [-0.01, 4.66, 16.93], [-1.35, 6.98, 17.4], [0.01, 6.1, 18.2], [2.76, 6.28, 18.2], [1.24, 8.57, 18.19], [1.34, 6.98, 19.25], [0.0, 4.66, 19.5], [-2.04, 1.18, 10.15]]}, "run_times": ["search for forms and paths on the learned potential PET-MAD, 15 runs (108 to 165 atoms): 2 to 715 s each on 8 vCPUs (AMD EPYC, Intel Xeon).", "search for forms and paths on the learned potential PET-MAD (165 atoms): 1,020 s on 16 vCPUs (AMD EPYC).", "r²SCAN relaxations of forms, paths and saddles in the DFT code, 13 runs (164 to 165 atoms): 125 to 2,192 s each on 16 vCPUs (AMD EPYC, Intel Xeon, Intel Xeon 6975P-C).", "r²SCAN single point, with a search for lower electronic states, in the DFT code, in which at least one calculation stopped for want of memory (164 atoms): 1,777 s on 16 vCPUs (AMD EPYC 9R45).", "r²SCAN single point, with a search for lower electronic states, in the DFT code, 6 runs (164 to 165 atoms): 115 to 142 s each on one H100.", "PBEsol stresses of the perfect crystal, for its lattice, in the DFT code (1 atoms): 6 s on 16 vCPUs (AMD EPYC).", "PBEsol single point, with a search for lower electronic states, in the DFT code, 4 runs (108 to 165 atoms): 22 to 40 s each on one H100.", "RPBE stresses of the perfect crystal, for its lattice, in the DFT code (1 atoms): 5 s on 16 vCPUs (AMD EPYC).", "RPBE single point, with a search for lower electronic states, in the DFT code, 4 runs (108 to 165 atoms): 24 to 43 s each on one H100.", "r²SCAN single point, with a search for lower electronic states, in the DFT code, 2 runs (108 to 164 atoms): 37 to 96 s each on one H200.", "PBEsol single point, with a search for lower electronic states, in the DFT code (164 atoms): 34 s on one H200.", "RPBE single point, with a search for lower electronic states, in the DFT code (164 atoms): 40 s on one H200.", "r²SCAN relaxations of forms, paths and saddles in the DFT code, 4 runs (108 to 109 atoms): 360 to 463 s each on 8 vCPUs (AMD EPYC, Intel Xeon).", "r²SCAN single point, with a search for lower electronic states, in the DFT code, 4 runs (108 to 109 atoms): 426 to 1,029 s each on 16 vCPUs (Intel Xeon, Intel Xeon 6975P-C).", "PBEsol single point, with a search for lower electronic states, in the DFT code, 3 runs (108 to 109 atoms): 168 to 264 s each on 16 vCPUs (AMD EPYC 9R45, Intel Xeon).", "RPBE single point, with a search for lower electronic states, in the DFT code, 3 runs (108 to 109 atoms): 181 to 703 s each on 16 vCPUs (AMD EPYC, AMD EPYC 9R45, Intel Xeon)."]}